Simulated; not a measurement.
{"material": "Fd-3m YRh₂(111) on P-3m1 SrMg₂N₂(0001)", "family": "metals on semiconductors and insulators", "design": {"substrate": "SrMg2N2", "film": "YRh2", "fit": 1}, "method": "One abrupt interface between two stoichiometric slabs in vacuum, at 0 K, with the film strained to the substrate. Indices are on the axes of each space group's standard setting. Each crystal was relaxed beforehand in r²SCAN+rVV10 in VASP. The learned potential PET-MAD ranked its faces and endings, and with D3 chose the arrangement, and but for magnetic metals and some other magnets set the film's thinning and inner displacements and each slab's far face, which DFT holds as they are. r²SCAN+rVV10 in our DFT code (PAW, 480 eV, dipole correction) relaxed up to 6 Å on each side of the interface, and the same atoms of each slab alone, for up to three pairs of endings. The values are those of the pair with the highest work of separation less the cost of its two cuts, which is the potential's less what the bare slabs gain in DFT. Band edges are those of the unstrained bulk crystals in HSE06, plus any spin–orbit shift from r²SCAN in VASP, lined up by the atoms' potentials in each slab's middle, and followed to the interface along any field there.", "check_against_measurements": {"summary": "The barriers were compared with published measurements on 249 pairs, whatever face was measured and with a pair's two barriers related by its measured gap, and were 0.45 eV off for electrons and 0.53 for holes (root mean square), with the largest misses on wide gaps. Their differences between two substrates under one metal beat predicting none, though for electrons only narrowly without the gaps of over 5 eV, but those between two metals on one substrate didn't: they were 0.44 eV off against 0.38, though 70% of those measured at 0.2 eV or more had the right sign. The works were compared with those of 62 pairs, mostly from liquid drops on ceramics or glass and then raised by 28% (the median by which the solid metals' calculated surface energies exceed their liquids' measured surface tensions), and were 0.76 J/m² too high on average, most of all on nitrides, SiC and diamond, and their differences were worse than predicting none (1.04 against 0.54 J/m²). The dipole is unchecked. Where two metals' barriers were calculated to differ by 0.65 eV or more, the measured difference was typically a third of that, so a ranking of metals is the calculation's, and may not hold in real contacts. The 25 electron barriers that were calculated at 0.6 eV or less, with 1.5 eV or more for holes, were 0.5 eV too low on average. About a fifth of the library was added after this comparison: most of its magnets, ordered alloys and semimetals, every crystal of over 24 atoms, and those with Pr, Nd or a noble gas. Eleven electron barriers with those metals, seven of them Cr's, were then 0.77 eV off, or 0.43 without Cr on BN, which was 2.2 eV too low. Three more were stopped unfinished.", "properties": {"electron barrier": {"bar": "missed, with an error in a change of substrate of 0.63 eV, against a bar of 0.40 and 1.31 for predicting no change", "least_change_taken_as_resolved": "0.65 eV"}, "hole barrier": {"bar": "missed, with an error in a change of substrate of 0.80 eV, against a bar of 0.40 and 1.71 for predicting no change", "least_change_taken_as_resolved": "0.8 eV"}}, "failed": {"a barrier's change between two metals on one substrate": "an error of 0.44 eV, against a bar of 0.40 and 0.38 for predicting no change", "work of separation": "an error in a change of 1.04 J/m², against a bar of 0.45 and 0.54 for predicting no change"}}, "known_limit": "Against measurements of liquid metals on crystals with a gap, this method's works of separation did worse than predicting no change. They are those of ideal, clean faces, and can be many times the measured ones, above all on diamond, SiC and nitrides.", "warnings": ["Nothing tests how far the two crystals would react in time, or whether this interface could be grown. Other faces, endings or oxygen contents can give very different values."], "caution": "Some of these results are doubtful; see the notes after them.", "substrate": {"formula": "SrMg2N2", "space_group": "P-3m1", "lattice_lengths_A": [3.603, 3.603, 6.334], "face": "(0001)", "cells_in_the_ending": 1, "outer_planes_before_relaxing": "Mg, N at 0.6 Å, Sr at 2.3 Å", "on_the_relaxed_bare_face": "each element's outermost atom lies at a depth of 0.0 Å for Mg, 0.6 Å for N and 2.3 Å for Sr", "hse06_gap_eV": 2.95, "r2scan_rvv10_gap_without_spin_orbit_coupling_eV": 2.42, "spin_orbit_coupling_included": true, "bare_ionisation_energy_eV": 3.93, "bare_electron_affinity_eV": 0.99}, "film": {"formula": "YRh2", "space_group": "Fd-3m", "lattice_lengths_A": [7.482, 7.482, 7.482], "face": "(111)", "cells_in_the_ending": 1, "outer_planes_before_relaxing": "Rh, Y at 0.5 Å, Rh₃ at 2.2 Å", "on_the_relaxed_bare_face": "each element's outermost atom lies at a depth of 0.0 Å for Rh and 0.4 Å for Y", "note": "The lattice lengths are the unstrained crystal's, and the bare levels the strained film's.", "bare_work_function_eV": 3.34}, "fit": "4 cells of YRh₂(111) on 9 of SrMg₂N₂(0001), with [1-10] along [11-20], in 101.2 Å² and 207 atoms; the film is strained by +2.1% and +2.1% in the plane and −1.7% along its normal", "values": {"electron_barrier_eV": 1.4, "hole_barrier_eV": 1.55, "work_of_separation_J_per_m2": 1.82, "shortest_distance_across_A": 2.12, "interface_dipole_eV": 0.95}, "standard_errors": {"work_of_separation_J_per_m2": 0.02, "electron_barrier_eV": 0.25, "hole_barrier_eV": 0.25, "interface_dipole_eV": 0.72, "shortest_distance_across_A": 0.02}, "definitions": {"electron_barrier_eV": "The substrate's conduction edge less the Fermi level.", "hole_barrier_eV": "The Fermi level less the substrate's valence edge.", "work_of_separation_J_per_m2": "The energy to part the interface into two relaxed slabs, with the film still strained.", "shortest_distance_across_A": "The shortest distance between an atom of the substrate and one of the film.", "interface_dipole_eV": "How far joining raises the film's levels against the substrate's, from where a common vacuum level puts them.", "standard_errors": "Rough allowances for tied endings, a field in a slab, charge in r²SCAN's bands or a semimetal's gap on the k-mesh. They aren't statistical, and leave out the method's own error."}, "search": ["the learned potential PET-MAD, with D3's dispersion, relaxed 48 placings of 3 pairs of endings, and has a work of separation of 1.97 J/m² for this one", "SrMg₂N₂ ends, before relaxing and in one cell of its face, in Mg, N at 0.6 Å, Sr at 2.3 Å", "YRh₂ ends, before relaxing and in one cell of its face, in Rh, Y at 0.5 Å, Rh₃ at 2.2 Å"], "other_endings": ["in the same DFT with YRh₂ ending in Y, Rh₃ at 1.6 Å, which ranks 0.04 J/m² behind: electron barrier 1.90 eV, hole barrier 1.04 eV, dipole −0.49 eV and work of separation 1.79 J/m², with a bare work function of 2.40 eV for YRh₂ and Y–N nearest across (its joined cell's furthest atom, of Mg, moved 1.12 Å)", "in the same DFT with YRh₂ ending in Y, Rh at 0.5 Å, Y at 1.1 Å, Rh₃ at 2.7 Å, which ranks 0.45 J/m² behind: electron barrier 1.50 eV, hole barrier 1.44 eV, dipole +1.18 eV and work of separation 1.36 J/m², with a bare work function of 3.67 eV for YRh₂ and Y–N nearest across (its joined cell's furthest atom, of N, moved 0.51 Å)", "another pair of endings ties with the first, in this ranking or in the potential's alone, so its values could have come first"], "bonding": "shortest distance across 2.12 Å (Rh–N, the film's atom first); contacts within 1.17 times their covalent radii and 0.7 Å of both atoms' shortest: Rh–N 4.0 per nm² at 2.12–2.44 Å, Y–N 4.0 per nm² at 2.28–2.44 Å, Rh–Mg 18.8 per nm² at 2.46–3.14 Å, Y–Mg 6.9 per nm² at 2.74–3.07 Å", "structure": {"cell_A": [[10.808, 0.0, 0.0], [-5.404, 9.36, 0.0], [0.0, 0.0, 44.8]], "symbols": "Mg N Sr N Mg Mg N Sr N Mg Mg N Sr N Mg Mg N Sr N Mg Mg N Sr N Mg Mg N Sr N Mg Mg N Sr N Mg Mg N Sr N Mg Mg N Sr N Mg Mg N Sr N Mg Mg N Sr N Mg Mg N Sr N Mg Mg N Sr N Mg Mg N Sr N Mg Mg N Sr N Mg Mg N Sr N Mg Mg N Sr N Mg Mg N Sr N Mg Mg N Sr N Mg Mg N Sr N Mg Mg N Sr N Mg Mg N Sr N Mg Mg N Sr N Mg Mg N Sr N Mg Mg N Sr N Mg Mg N Sr N Mg Mg N Sr N Mg Y Rh Rh Rh Y Rh Y Rh Rh Rh Y Rh Y Rh Rh Rh Y Rh Y Rh Rh Rh Y Rh Y Rh Rh Rh Y Rh Y Rh Rh Rh Y Rh Y Rh Rh Rh Y Rh Y Rh Rh Rh Y Rh Y Rh Rh Rh Y Rh Y Rh Rh Rh Y Rh Y Rh Rh Rh Y Rh Y Rh Rh Rh Y Rh", "substrate_atoms": 135, "positions_from_the_learned_potential_A": [[1.8, 1.04, 7.04], [-0.0, 2.08, 7.62], [0.01, 0.01, 9.39], [1.8, 1.04, 11.18], [-0.0, 2.08, 11.73], [1.8, 1.04, 13.38], [-0.0, 2.08, 13.95], [0.0, 0.0, 15.72], [1.8, 1.04, 17.5], [-0.0, 2.08, 18.06], [1.82, 1.06, 19.69], [0.01, 2.1, 20.28], [10.8, 0.01, 21.8], [1.86, 0.99, 23.57], [0.11, 1.8, 24.23], [-0.0, 4.16, 7.04], [-1.8, 5.2, 7.62], [-1.79, 3.13, 9.39], [0.0, 4.16, 11.18], [-1.8, 5.2, 11.73], [-0.0, 4.16, 13.38], [-1.8, 5.2, 13.95], [-1.8, 3.12, 15.72], [-0.0, 4.16, 17.5], [-1.8, 5.2, 18.06], [-0.03, 4.22, 19.78], [-1.83, 5.2, 20.31], [-1.82, 3.2, 22.26], [0.21, 3.97, 24.07], [-2.95, 5.24, 25.27], [-1.8, 7.28, 7.04], [-3.6, 8.32, 7.62], [-3.59, 6.25, 9.39], [-1.8, 7.28, 11.18], [-3.6, 8.32, 11.73], [-1.8, 7.28, 13.38], [-3.6, 8.32, 13.95], [-3.6, 6.24, 15.72], [-1.8, 7.28, 17.5], [-3.6, 8.32, 18.06], [-1.73, 7.24, 19.74], [-3.58, 8.31, 20.26], [-3.57, 6.2, 21.93], [-2.0, 7.4, 24.6], [-3.78, 8.42, 24.22], [5.4, 1.04, 7.04], [3.6, 2.08, 7.62], [3.61, 0.01, 9.39], [5.41, 1.04, 11.18], [3.6, 2.08, 11.73], [5.4, 1.04, 13.38], [3.6, 2.08, 13.95], [3.6, 0.0, 15.72], [5.4, 1.04, 17.5], [3.6, 2.08, 18.06], [5.44, 1.02, 19.7], [3.61, 2.07, 20.27], [-1.76, 9.36, 21.92], [5.32, 1.14, 23.66], [3.56, 2.09, 24.02], [3.6, 4.16, 7.04], [1.8, 5.2, 7.62], [1.81, 3.13, 9.39], [3.6, 4.16, 11.18], [1.8, 5.2, 11.73], [3.6, 4.16, 13.38], [1.8, 5.2, 13.95], [1.8, 3.12, 15.72], [3.6, 4.16, 17.5], [1.8, 5.2, 18.06], [3.6, 4.16, 19.69], [1.83, 5.19, 20.28], [1.75, 3.21, 21.99], [3.71, 4.09, 23.92], [2.07, 5.04, 24.8], [1.8, 7.28, 7.04], [-0.0, 8.32, 7.62], [0.01, 6.25, 9.39], [1.8, 7.28, 11.18], [-0.0, 8.32, 11.73], [1.8, 7.28, 13.38], [-0.0, 8.32, 13.95], [-0.0, 6.24, 15.72], [1.8, 7.28, 17.5], [-0.0, 8.32, 18.06], [1.73, 7.27, 19.77], [-0.01, 8.34, 20.3], [-0.1, 6.29, 22.88], [2.06, 7.2, 24.08], [-0.6, 9.29, 25.26], [9.01, 1.04, 7.04], [7.21, 2.08, 7.62], [7.21, 0.01, 9.39], [9.01, 1.04, 11.18], [7.21, 2.08, 11.73], [9.01, 1.04, 13.38], [7.21, 2.08, 13.95], [7.21, 0.0, 15.72], [9.01, 1.04, 17.5], [7.21, 2.08, 18.06], [8.95, 1.07, 19.74], [7.19, 2.09, 20.27], [1.72, 9.34, 22.27], [9.09, 0.99, 23.68], [6.87, 2.27, 24.51], [7.2, 4.16, 7.04], [5.4, 5.2, 7.62], [5.41, 3.13, 9.39], [7.21, 4.16, 11.18], [5.4, 5.2, 11.73], [7.21, 4.16, 13.38], [5.4, 5.2, 13.95], [5.4, 3.12, 15.72], [7.21, 4.16, 17.5], [5.4, 5.2, 18.06], [7.24, 4.14, 19.7], [5.41, 5.2, 20.27], [5.44, 3.1, 21.89], [7.07, 4.18, 23.66], [5.37, 5.23, 24.02], [5.4, 7.28, 7.04], [3.6, 8.32, 7.62], [3.61, 6.25, 9.39], [5.41, 7.28, 11.18], [3.6, 8.32, 11.73], [5.4, 7.28, 13.38], [3.6, 8.32, 13.95], [3.6, 6.24, 15.72], [5.4, 7.28, 17.5], [3.6, 8.32, 18.06], [5.39, 7.25, 19.69], [3.59, 8.3, 20.28], [3.5, 6.24, 21.98], [5.47, 7.25, 23.57], [3.9, 8.36, 24.24], [5.16, 0.16, 37.76], [6.46, 7.16, 36.41], [2.44, 0.19, 36.41], [-1.59, 7.16, 36.4], [5.13, 0.16, 34.67], [-2.97, 7.96, 34.37], [2.43, 1.72, 33.8], [-1.62, 8.74, 32.18], [5.13, 1.72, 32.18], [-4.32, 8.74, 32.18], [2.45, 1.78, 30.53], [5.19, 0.25, 30.0], [-2.97, 7.97, 29.76], [6.48, 0.98, 27.68], [-0.32, 7.99, 28.0], [3.79, 1.04, 27.88], [-2.97, 7.96, 26.77], [8.7, 1.23, 25.75], [10.56, 0.16, 37.76], [1.06, 7.16, 36.41], [7.85, 0.19, 36.41], [3.82, 7.16, 36.4], [10.54, 0.16, 34.67], [2.43, 7.96, 34.37], [7.83, 1.72, 33.8], [3.78, 8.74, 32.18], [-0.27, 1.72, 32.18], [1.08, 8.74, 32.18], [7.81, 1.73, 30.53], [10.57, 0.14, 30.16], [2.4, 7.98, 29.54], [1.03, 1.0, 28.12], [5.05, 7.96, 28.12], [9.15, 0.94, 28.17], [2.13, 7.82, 26.31], [2.11, 1.35, 25.85], [2.45, 4.84, 37.76], [9.16, 2.48, 36.41], [-0.26, 4.87, 36.41], [1.11, 2.48, 36.4], [2.43, 4.84, 34.67], [-0.27, 3.28, 34.37], [-0.27, 6.4, 33.8], [1.08, 4.06, 32.18], [2.43, 6.4, 32.18], [-1.62, 4.06, 32.18], [-0.25, 6.39, 30.57], [2.47, 4.82, 29.99], [-0.32, 3.3, 29.53], [3.71, 5.71, 27.82], [2.31, 3.29, 27.81], [1.03, 5.64, 27.88], [-0.31, 3.61, 26.3], [5.29, 6.85, 25.85], [7.86, 4.84, 37.76], [3.76, 2.48, 36.41], [5.15, 4.87, 36.41], [6.52, 2.48, 36.4], [7.84, 4.84, 34.67], [5.13, 3.28, 34.37], [5.13, 6.4, 33.8], [6.49, 4.06, 32.18], [-2.97, 6.4, 32.18], [3.78, 4.06, 32.18], [5.1, 6.35, 30.53], [7.79, 4.74, 30.0], [5.16, 3.27, 29.43], [-1.68, 5.64, 28.0], [7.8, 3.25, 27.68], [6.4, 5.55, 27.87], [4.59, 3.59, 26.29], [-0.55, 6.56, 25.87]], "relaxed_positions_A": [[1.8, 1.04, 7.04], [-0.0, 2.08, 7.62], [0.01, 0.01, 9.39], [1.8, 1.04, 11.18], [0.0, 2.08, 11.73], [1.8, 1.04, 13.38], [0.0, 2.08, 13.95], [0.0, 0.0, 15.72], [1.8, 1.04, 17.5], [0.0, 2.08, 18.06], [1.82, 1.06, 19.69], [0.01, 2.11, 20.27], [10.79, 0.01, 21.79], [1.83, 0.99, 23.5], [0.11, 1.79, 24.23], [-0.0, 4.16, 7.04], [-1.8, 5.2, 7.62], [-1.79, 3.13, 9.39], [0.0, 4.16, 11.18], [-1.8, 5.2, 11.73], [0.0, 4.16, 13.38], [-1.8, 5.2, 13.95], [-1.8, 3.12, 15.72], [0.0, 4.16, 17.5], [-1.8, 5.2, 18.06], [-0.03, 4.23, 19.78], [-1.83, 5.19, 20.3], [-1.83, 3.21, 22.28], [0.23, 3.97, 24.1], [-2.97, 5.21, 25.34], [-1.8, 7.28, 7.04], [-3.6, 8.32, 7.62], [-3.59, 6.25, 9.39], [-1.8, 7.28, 11.18], [-3.6, 8.32, 11.73], [-1.8, 7.28, 13.38], [-3.6, 8.32, 13.95], [-3.6, 6.24, 15.72], [-1.8, 7.28, 17.5], [-3.6, 8.32, 18.06], [-1.73, 7.24, 19.75], [-3.58, 8.31, 20.25], [-3.58, 6.2, 21.94], [-2.0, 7.39, 24.59], [-3.79, 8.43, 24.2], [5.4, 1.04, 7.04], [3.6, 2.08, 7.62], [3.61, 0.01, 9.39], [5.41, 1.04, 11.18], [3.6, 2.08, 11.73], [5.4, 1.04, 13.38], [3.6, 2.08, 13.95], [3.6, 0.0, 15.72], [5.4, 1.04, 17.5], [3.6, 2.08, 18.06], [5.44, 1.03, 19.72], [3.61, 2.08, 20.27], [-1.76, 9.36, 21.94], [5.3, 1.16, 23.7], [3.49, 2.06, 24.1], [3.6, 4.16, 7.04], [1.8, 5.2, 7.62], [1.81, 3.13, 9.39], [3.6, 4.16, 11.18], [1.8, 5.2, 11.73], [3.6, 4.16, 13.38], [1.8, 5.2, 13.95], [1.8, 3.12, 15.72], [3.6, 4.16, 17.5], [1.8, 5.2, 18.06], [3.61, 4.16, 19.7], [1.83, 5.18, 20.27], [1.73, 3.2, 21.98], [3.74, 4.08, 24.04], [2.06, 5.05, 24.8], [1.8, 7.28, 7.04], [-0.0, 8.32, 7.62], [0.01, 6.25, 9.39], [1.8, 7.28, 11.18], [0.0, 8.32, 11.73], [1.8, 7.28, 13.38], [0.0, 8.32, 13.95], [0.0, 6.24, 15.72], [1.8, 7.28, 17.5], [0.0, 8.32, 18.06], [1.73, 7.27, 19.78], [-0.01, 8.35, 20.3], [-0.11, 6.31, 22.98], [2.08, 7.18, 24.1], [-0.59, 9.33, 25.34], [9.01, 1.04, 7.04], [7.21, 2.08, 7.62], [7.21, 0.01, 9.39], [9.01, 1.04, 11.18], [7.21, 2.08, 11.73], [9.01, 1.04, 13.38], [7.21, 2.08, 13.95], [7.21, 0.0, 15.72], [9.01, 1.04, 17.5], [7.21, 2.08, 18.06], [8.95, 1.07, 19.76], [7.19, 2.09, 20.29], [1.71, 9.34, 22.28], [9.08, 1.0, 23.63], [6.91, 2.25, 24.55], [7.2, 4.16, 7.04], [5.4, 5.2, 7.62], [5.41, 3.13, 9.39], [7.21, 4.16, 11.18], [5.4, 5.2, 11.73], [7.21, 4.16, 13.38], [5.4, 5.2, 13.95], [5.4, 3.12, 15.72], [7.21, 4.16, 17.5], [5.4, 5.2, 18.06], [7.23, 4.13, 19.72], [5.41, 5.2, 20.27], [5.43, 3.11, 21.96], [7.05, 4.19, 23.7], [5.36, 5.3, 24.1], [5.4, 7.28, 7.04], [3.6, 8.32, 7.62], [3.61, 6.25, 9.39], [5.41, 7.28, 11.18], [3.6, 8.32, 11.73], [5.4, 7.28, 13.38], [3.6, 8.32, 13.95], [3.6, 6.24, 15.72], [5.4, 7.28, 17.5], [3.6, 8.32, 18.06], [5.39, 7.25, 19.69], [3.58, 8.3, 20.27], [3.5, 6.26, 21.98], [5.46, 7.28, 23.5], [3.91, 8.37, 24.23], [5.17, 0.15, 37.82], [6.47, 7.15, 36.47], [2.46, 0.18, 36.47], [-1.57, 7.15, 36.46], [5.15, 0.15, 34.73], [-2.96, 7.95, 34.43], [2.44, 1.71, 33.85], [-1.61, 8.73, 32.24], [5.15, 1.71, 32.24], [-4.31, 8.73, 32.24], [2.48, 1.77, 30.62], [5.21, 0.22, 30.07], [-2.95, 7.95, 29.79], [6.53, 0.94, 27.79], [-0.32, 8.0, 28.07], [3.8, 1.02, 27.96], [-2.94, 7.94, 26.75], [8.75, 1.19, 25.81], [10.58, 0.15, 37.82], [1.07, 7.15, 36.47], [7.86, 0.18, 36.47], [3.83, 7.15, 36.46], [10.55, 0.15, 34.73], [2.44, 7.95, 34.43], [7.85, 1.71, 33.85], [3.8, 8.73, 32.24], [-0.26, 1.71, 32.24], [1.09, 8.73, 32.24], [7.84, 1.71, 30.6], [10.56, 0.14, 30.23], [2.43, 7.96, 29.56], [1.09, 0.96, 28.23], [5.11, 7.94, 28.23], [9.2, 0.92, 28.2], [2.12, 7.79, 26.3], [2.04, 1.24, 25.92], [2.47, 4.83, 37.82], [9.18, 2.47, 36.47], [-0.24, 4.86, 36.47], [1.13, 2.47, 36.46], [2.45, 4.83, 34.73], [-0.26, 3.27, 34.43], [-0.26, 6.39, 33.85], [1.1, 4.05, 32.24], [2.45, 6.39, 32.24], [-1.61, 4.05, 32.24], [-0.23, 6.37, 30.63], [2.46, 4.82, 30.06], [-0.28, 3.28, 29.56], [3.73, 5.7, 27.91], [2.33, 3.28, 27.91], [1.04, 5.64, 27.92], [-0.28, 3.63, 26.3], [5.35, 6.97, 25.92], [7.87, 4.83, 37.82], [3.77, 2.47, 36.47], [5.16, 4.86, 36.47], [6.53, 2.47, 36.46], [7.85, 4.83, 34.73], [5.15, 3.27, 34.43], [5.15, 6.39, 33.85], [6.5, 4.05, 32.24], [-2.96, 6.39, 32.24], [3.8, 4.05, 32.24], [5.11, 6.32, 30.62], [7.82, 4.74, 30.07], [5.19, 3.24, 29.45], [-1.68, 5.64, 28.07], [7.85, 3.24, 27.79], [6.42, 5.56, 27.96], [4.55, 3.61, 26.29], [-0.57, 6.57, 25.92]], "largest_force_eV_per_A": 0.062}, "notes_on_the_results": {"warnings": ["The joined cell has rearranged, moving an atom of Mg in SrMg₂N₂ by 1.5 Å, and another search could end elsewhere."]}, "run_times": ["structure search with the learned potential PET-MAD and D3 (207 atoms): 498 s on 16 vCPUs (AMD EPYC).", "r²SCAN+rVV10 potentials and edges of a bulk crystal in our DFT code (5 atoms): 6 s on 16 vCPUs (AMD EPYC).", "HSE06 band edges of a bulk crystal in our DFT code (5 atoms): 9 s on 16 vCPUs (Intel Xeon).", "r²SCAN+rVV10 relaxation of a slab in our DFT code, 7 runs (72 to 207 atoms): 93 to 1,401 s each on 16 vCPUs (AMD EPYC, Intel Xeon).", "r²SCAN+rVV10 single point of a slab in our DFT code, 3 runs (207 atoms): 413 to 869 s each on 60 vCPUs (Intel Xeon).", "r²SCAN+rVV10 single point of a slab in our DFT code, 4 runs (72 to 135 atoms): 72 to 181 s each on 16 vCPUs (AMD EPYC)."]}